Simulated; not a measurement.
{"series": "Co at the grain boundaries of Nb (bcc)", "what_changes": "the boundary", "about": "These values are gathered from the members' own records, and the series may have further members that aren't given here. A pair of members is compared in the methods that have both. The methods disagree on it if two put it in opposite orders, each by more than any stated margin, and it's otherwise too close to tell if one is within that margin. Signs are counted likewise. A percentage is null where the mean size is within the margin. Agreement between methods doesn't show that they're right.", "quantities": [{"quantity": "segregation energy, in eV: the guest's lowest form at the boundary less its lowest in the bulk, so negative where it's bound"}, {"quantity": "change in the ideal work of separation, in eV for each guest, when the boundary is parted into two free faces, with the guest in its lowest form on or just under either face", "methods_and_checks": ["r²SCAN relaxations, from a learned potential's search, with the other methods as single points on those structures, scaled to their own lattices. They're at 0 K, with one guest in a small periodic cell. In our tests on 14 cases in metals, twice the area moved the lowest segregation energy by 0.04 eV on average (6% of the mean size, and at most 0.20 eV), and the change in the work of separation by 0.05 eV on average (5% of the mean size, and at most 0.39 eV). Harder searches on other potentials found a form over 0.05 eV lower, in the bulk or at the boundary, in none of 40 random cases, and on the faces in 1 of 40. This sort passed its lab check, of the sign of a guest's effect on cohesion in metals. Most of those measurements are loose, and the size of the change is unchecked."], "members": [{"member": "Σ5 (310)[001] symmetric tilt boundary", "note": "A form that counts at the boundary moves three or more of the host's atoms by over 0.6 Å in this narrow cell, so its energy may depend on the coverage. In its lowest form at the boundary the two sides have sheared by 0.6 Å, which one atom couldn't do to a wide boundary, so its energy depends on the cell's coverage.", "r²SCAN": 0.75, "PBEsol": 0.78, "RPBE": 0.73}, {"member": "Σ5 (210)[001] symmetric tilt boundary", "note": "In its lowest form at the boundary the two sides have sheared by 0.4 Å, which one atom couldn't do to a wide boundary, so its energy depends on the cell's coverage.", "r²SCAN": 0.54, "PBEsol": 0.69, "RPBE": 0.6}, {"member": "Σ3 (111)[1-10] symmetric tilt boundary", "note": "In r²SCAN, on the faces, the cell without the guest is magnetic, which may be an artefact.", "r²SCAN": 0.41, "PBEsol": 0.64, "RPBE": 0.51}], "agreement": {"margin": 0.05, "PBEsol against r²SCAN": {"on_each_member's_sign": {"agree": 3, "disagree": 0}, "on_each_pair's_order": {"agree": 2, "disagree": 0, "too_close_to_tell": 1}, "mean_difference": 0.137, "mean_absolute_difference_as_percent_of_the_mean_size": 24.1, "mean_absolute_difference_in_changes_between_members_as_percent_of_their_mean_size": 58.8}, "RPBE against r²SCAN": {"on_each_member's_sign": {"agree": 3, "disagree": 0}, "on_each_pair's_order": {"agree": 3, "disagree": 0}, "mean_difference": 0.0467, "mean_absolute_difference_as_percent_of_the_mean_size": 10.6, "mean_absolute_difference_in_changes_between_members_as_percent_of_their_mean_size": 35.3}}}]}